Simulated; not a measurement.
{"series": "Ordered monolayers: R–OH → RO* + ½ H₂; bare RuAl(110); 3.99 molecules per nm²", "what_changes": "the tail", "about": "These values are gathered from the members' own records, and the series may have further members that aren't given here. A pair of members is compared in the methods that have both. The methods disagree on it if two put it in opposite orders, each by more than any stated margin, and it's otherwise too close to tell if one is within that margin. Signs are counted likewise. A percentage is null where the mean size is within the margin. Agreement between methods doesn't show that they're right.", "quantities": [{"quantity": "the energy of the equation, per molecule, in eV", "methods_and_checks": ["Plane-wave PAW DFT in VASP 6.6.1, at 0 K with no vibrations. rev-vdW-DF2 relaxed the structures, and r²SCAN+rVV10, optB88-vdW and BEEF-vdW are single points on those. These calculations missed our marks against measured monolayers, as their changes of work function are off by 69 to 87%, mostly too negative, and their energies are unchecked. A second, harder search of 55 random layers found a packing over 0.1 eV lower for 3 of them, by up to 0.3 eV (16%). It moved their changes of work function, which depend strongly on the packing, by about 0.14 eV (12%) on average, and by up to 1.6 eV."], "members": [{"member": "R = phenyl", "note": "A ring has leant over, and binds the metal through its own carbons, so its values are unlike an upright layer's, which in BEEF-vdW is often the lower.", "rev-vdW-DF2": -1.34, "r²SCAN+rVV10": -1.46, "optB88-vdW": -1.43, "BEEF-vdW": -0.71}, {"member": "R = octyl", "rev-vdW-DF2": -1.68, "r²SCAN+rVV10": -1.71, "optB88-vdW": -1.98, "BEEF-vdW": -1.32}, {"member": "R = dodecyl", "rev-vdW-DF2": -2.03, "r²SCAN+rVV10": -2.07, "optB88-vdW": -2.47, "BEEF-vdW": -1.59}, {"member": "R = octadecyl", "rev-vdW-DF2": -2.55, "r²SCAN+rVV10": -2.59, "optB88-vdW": -3.2, "BEEF-vdW": -2.02}], "agreement": {"margin": 0.1, "all methods": {"on_each_member's_sign": {"agree": 4, "disagree": 0}, "on_each_pair's_order": {"agree": 6, "disagree": 0}}, "r²SCAN+rVV10 against rev-vdW-DF2": {"on_each_member's_sign": {"agree": 4, "disagree": 0}, "on_each_pair's_order": {"agree": 6, "disagree": 0}, "mean_difference": -0.0575, "mean_absolute_difference_as_percent_of_the_mean_size": 3.0, "mean_absolute_difference_in_changes_between_members_as_percent_of_their_mean_size": 6.8}, "optB88-vdW against rev-vdW-DF2": {"on_each_member's_sign": {"agree": 4, "disagree": 0}, "on_each_pair's_order": {"agree": 6, "disagree": 0}, "mean_difference": -0.37, "mean_absolute_difference_as_percent_of_the_mean_size": 19.5, "mean_absolute_difference_in_changes_between_members_as_percent_of_their_mean_size": 45.7}, "BEEF-vdW against rev-vdW-DF2": {"on_each_member's_sign": {"agree": 4, "disagree": 0}, "on_each_pair's_order": {"agree": 6, "disagree": 0}, "mean_difference": 0.49, "mean_absolute_difference_as_percent_of_the_mean_size": 25.8, "mean_absolute_difference_in_changes_between_members_as_percent_of_their_mean_size": 22.6}}}, {"quantity": "the change of work function, in eV", "methods_and_checks": ["Plane-wave PAW DFT in VASP 6.6.1, at 0 K with no vibrations. rev-vdW-DF2 relaxed the structures, and r²SCAN+rVV10, optB88-vdW and BEEF-vdW are single points on those. These calculations missed our marks against measured monolayers, as their changes of work function are off by 69 to 87%, mostly too negative, and their energies are unchecked. A second, harder search of 55 random layers found a packing over 0.1 eV lower for 3 of them, by up to 0.3 eV (16%). It moved their changes of work function, which depend strongly on the packing, by about 0.14 eV (12%) on average, and by up to 1.6 eV."], "members": [{"member": "R = phenyl", "note": "A ring has leant over, and binds the metal through its own carbons, so its values are unlike an upright layer's, which in BEEF-vdW is often the lower.", "rev-vdW-DF2": -1.28, "r²SCAN+rVV10": -1.32, "optB88-vdW": -1.23, "BEEF-vdW": -1.17}, {"member": "R = octyl", "rev-vdW-DF2": -1.92, "r²SCAN+rVV10": -2.0, "optB88-vdW": -1.91, "BEEF-vdW": -1.86}, {"member": "R = dodecyl", "rev-vdW-DF2": -1.91, "r²SCAN+rVV10": -1.99, "optB88-vdW": -1.91, "BEEF-vdW": -1.86}, {"member": "R = octadecyl", "rev-vdW-DF2": -1.92, "r²SCAN+rVV10": -2.0, "optB88-vdW": -1.9, "BEEF-vdW": -1.86}], "agreement": {"margin": 0.3, "all methods": {"on_each_member's_sign": {"agree": 4, "disagree": 0}, "on_each_pair's_order": {"agree": 3, "disagree": 0, "too_close_to_tell": 3}}, "r²SCAN+rVV10 against rev-vdW-DF2": {"on_each_member's_sign": {"agree": 4, "disagree": 0}, "on_each_pair's_order": {"agree": 3, "disagree": 0, "too_close_to_tell": 3}, "mean_difference": -0.07, "mean_absolute_difference_as_percent_of_the_mean_size": 4.0, "mean_absolute_difference_in_changes_between_members_as_percent_of_their_mean_size": 6.2}, "optB88-vdW against rev-vdW-DF2": {"on_each_member's_sign": {"agree": 4, "disagree": 0}, "on_each_pair's_order": {"agree": 3, "disagree": 0, "too_close_to_tell": 3}, "mean_difference": 0.02, "mean_absolute_difference_as_percent_of_the_mean_size": 1.1, "mean_absolute_difference_in_changes_between_members_as_percent_of_their_mean_size": 8.3}, "BEEF-vdW against rev-vdW-DF2": {"on_each_member's_sign": {"agree": 4, "disagree": 0}, "on_each_pair's_order": {"agree": 3, "disagree": 0, "too_close_to_tell": 3}, "mean_difference": 0.07, "mean_absolute_difference_as_percent_of_the_mean_size": 4.0, "mean_absolute_difference_in_changes_between_members_as_percent_of_their_mean_size": 9.3}}}]}